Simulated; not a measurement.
{"material": "amorphous Si₇₅Mg₁₆Sc₉ oxynitride with 21% N", "family": "silicate, aluminate and oxynitride glasses", "design": {"Al": 0, "Mg": 16, "Sr": 0, "La": 0, "Y": 0, "Sc": 9, "Ta": 0, "Ti": 0, "nitrogen": 21}, "nominal_atomic_percent": {"Si": 28.58, "Mg": 6.1, "Sc": 3.43, "O": 48.9, "N": 13.0}, "method": "One small cell of this glass, which a learned potential quenched from the melt. r²SCAN in the DFT code relaxed the atoms without spin, in a cell whose volume the potential had set, and HSE06 was run on the result. A gap lies between a cell's highest filled and lowest empty levels at Γ, so tail and defect states count. The formation energy is from the elements' crystals and O₂ and N₂ molecules, with no correction. The quench is many orders of magnitude faster than any real melt's, and the glass has no hydrogen or pores, so a deposited film may be denser or lighter. This composition may crystallise, unmix or lose nitrogen when it is really melted.", "check_against_measurements": "None of these values has been checked against measurements.", "atoms_in_the_cell": {"Mg": 5, "N": 11, "O": 41, "Sc": 3, "Si": 24}, "shows_crystalline_order": false, "formation_energy_ev_per_atom": -2.514, "r2scan_gap_ev": 2.566, "hse06_gap_ev": 3.751, "relaxation": {"converged": true, "steps": 6, "energy_change_ev": -0.142, "largest_force_left_ev_per_angstrom": 0.047}, "structure_from_the_learned_potential": {"cubic_cell_side_angstrom": 10.292, "positions_angstrom": {"Mg": [[6.593, 8.877, 1.61], [10.089, 6.993, 7.075], [2.72, 6.728, 5.04], [5.413, 7.776, 5.736], [3.201, 1.141, 2.524]], "N": [[8.674, 6.289, 3.855], [5.207, 0.756, 3.23], [0.01, 3.873, 8.426], [7.745, 10.229, 7.833], [10.144, 0.343, 6.943], [1.427, 6.39, 8.059], [7.778, 3.393, 9.731], [0.751, 2.963, 5.83], [6.444, 7.044, 2.351], [8.545, 6.921, 8.491], [3.008, 3.083, 2.44]], "O": [[5.153, 3.504, 9.944], [3.249, 7.793, 9.395], [4.891, 4.822, 3.312], [6.256, 5.481, 8.594], [6.143, 3.208, 7.443], [8.779, 7.399, 1.091], [4.317, 9.972, 5.685], [6.055, 0.801, 0.721], [8.088, 4.974, 1.678], [4.536, 9.068, 0.897], [2.107, 8.264, 1.575], [3.995, 6.535, 1.478], [9.229, 5.117, 6.228], [7.178, 4.03, 5.009], [2.108, 4.44, 9.955], [3.689, 2.908, 5.141], [9.538, 2.844, 1.041], [10.275, 8.429, 3.197], [3.806, 6.97, 6.733], [1.308, 0.278, 2.485], [7.826, 0.153, 2.395], [2.296, 8.89, 7.043], [9.665, 1.004, 4.471], [9.68, 1.336, 9.384], [2.578, 4.052, 7.374], [3.436, 1.148, 0.41], [2.493, 4.822, 4.646], [6.974, 6.349, 6.158], [6.11, 8.017, 7.739], [6.535, 1.436, 5.507], [5.116, 10.164, 8.836], [6.59, 9.286, 4.981], [7.139, 8.74, 9.99], [7.16, 2.648, 2.231], [8.538, 2.65, 6.683], [9.704, 9.13, 9.448], [0.79, 6.817, 5.177], [4.416, 7.193, 4.115], [2.383, 8.84, 4.244], [1.982, 0.747, 5.384], [9.1, 8.253, 5.66]], "Sc": [[8.318, 10.105, 5.81], [9.682, 1.032, 2.479], [3.405, 3.278, 0.497]], "Si": [[2.718, 9.651, 5.676], [1.562, 4.781, 8.499], [3.621, 3.873, 3.732], [4.684, 0.221, 0.064], [8.643, 7.933, 9.822], [7.968, 5.45, 5.183], [7.007, 2.854, 6.145], [0.467, 1.253, 5.721], [9.361, 0.085, 8.384], [7.052, 6.642, 7.823], [2.726, 7.44, 7.851], [3.424, 7.837, 0.704], [4.983, 6.405, 2.831], [6.312, 3.882, 8.933], [6.505, 1.158, 2.249], [9.811, 3.671, 6.789], [7.981, 3.513, 1.141], [5.581, 0.257, 4.783], [9.436, 2.904, 9.561], [1.467, 8.992, 2.863], [9.821, 7.451, 4.442], [6.535, 9.386, 8.559], [7.983, 6.463, 2.251], [2.356, 3.625, 5.837]]}}, "structure_relaxed_by_dft": {"cubic_cell_side_angstrom": 10.292, "positions_angstrom": {"Mg": [[6.536, 8.873, 1.596], [10.08, 7.026, 7.075], [2.724, 6.716, 5.026], [5.408, 7.736, 5.743], [3.209, 1.147, 2.52]], "N": [[8.673, 6.291, 3.84], [5.224, 0.715, 3.236], [0.023, 3.89, 8.434], [7.768, 10.192, 7.842], [10.15, 0.313, 6.931], [1.414, 6.418, 8.043], [7.772, 3.393, 9.715], [0.774, 2.97, 5.86], [6.444, 7.042, 2.343], [8.551, 6.939, 8.484], [3.005, 3.083, 2.433]], "O": [[5.158, 3.525, 9.968], [3.242, 7.796, 9.389], [4.887, 4.819, 3.303], [6.252, 5.48, 8.601], [6.123, 3.201, 7.446], [8.807, 7.373, 1.092], [4.282, 10.002, 5.682], [6.067, 0.749, 0.733], [8.045, 4.963, 1.659], [4.519, 9.06, 0.909], [2.102, 8.258, 1.584], [3.984, 6.525, 1.469], [9.263, 5.119, 6.211], [7.191, 4.025, 5.011], [2.102, 4.483, 9.977], [3.694, 2.895, 5.14], [9.538, 2.867, 1.023], [10.255, 8.471, 3.207], [3.791, 6.986, 6.722], [1.3, 0.279, 2.48], [7.856, 0.151, 2.391], [2.251, 8.9, 7.023], [9.665, 1.044, 4.472], [9.676, 1.352, 9.37], [2.586, 4.102, 7.384], [3.443, 1.144, 0.411], [2.517, 4.816, 4.655], [7.002, 6.334, 6.161], [6.11, 8.0, 7.731], [6.554, 1.444, 5.505], [5.135, 10.14, 8.853], [6.56, 9.276, 5.027], [7.153, 8.716, 9.994], [7.162, 2.63, 2.212], [8.54, 2.672, 6.718], [9.727, 9.127, 9.459], [0.8, 6.844, 5.16], [4.409, 7.194, 4.097], [2.377, 8.836, 4.239], [1.957, 0.757, 5.321], [9.092, 8.228, 5.66]], "Sc": [[8.327, 10.07, 5.826], [9.69, 1.025, 2.509], [3.391, 3.293, 0.487]], "Si": [[2.691, 9.668, 5.666], [1.561, 4.82, 8.523], [3.612, 3.87, 3.722], [4.676, 0.211, 0.067], [8.664, 7.924, 9.828], [7.995, 5.439, 5.182], [7.011, 2.858, 6.16], [0.47, 1.268, 5.737], [9.374, 0.087, 8.392], [7.062, 6.631, 7.828], [2.714, 7.461, 7.839], [3.413, 7.823, 0.701], [4.979, 6.399, 2.817], [6.297, 3.885, 8.934], [6.519, 1.14, 2.253], [9.822, 3.681, 6.806], [7.971, 3.503, 1.116], [5.576, 0.254, 4.811], [9.43, 2.921, 9.552], [1.462, 8.996, 2.866], [9.822, 7.453, 4.435], [6.544, 9.356, 8.564], [7.976, 6.454, 2.228], [2.392, 3.637, 5.859]]}}, "run_times": ["a learned potential's quench at 7 K/ps in LAMMPS, 4 melts to a run, 4 runs (399 to 401 atoms): 4,532 to 4,937 s each on 4 vCPUs (AMD EPYC).", "a learned potential's quench of 6 small cells in LAMMPS (81 atoms): 359 s on 4 vCPUs (AMD EPYC).", "r²SCAN relaxation, 6 runs (79 to 84 atoms): 18 to 73 s each on 16 vCPUs (AMD EPYC).", "r²SCAN single point, 6 runs (79 to 84 atoms): 8 to 15 s each on 16 vCPUs (AMD EPYC, Intel Xeon).", "HSE06 single point, 6 runs (79 to 84 atoms): 16 to 28 s each on 16 vCPUs (AMD EPYC, Intel Xeon)."]}